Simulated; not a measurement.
{"material": "P-42₁c Pd₄Se(001) on Fm-3m NaI(100)", "family": "metals on semiconductors and insulators", "design": {"substrate": "NaI", "film": "Pd4Se", "fit": 1}, "method": "One abrupt interface between two stoichiometric slabs in vacuum, at 0 K, with the film strained to the substrate. Indices are on the axes of each space group's standard setting. Each crystal was relaxed beforehand in r²SCAN+rVV10 in VASP. The learned potential PET-MAD ranked its faces and endings, and with D3 chose the arrangement, and but for magnetic metals and some other magnets set the film's thinning and inner displacements and each slab's far face, which DFT holds as they are. r²SCAN+rVV10 in our DFT code (PAW, 480 eV, dipole correction) relaxed up to 6 Å on each side of the interface, and the same atoms of each slab alone, for up to three pairs of endings. The values are those of the pair with the highest work of separation less the cost of its two cuts, which is the potential's less what the bare slabs gain in DFT. Band edges are those of the unstrained bulk crystals in HSE06, plus any spin–orbit shift from r²SCAN in VASP, lined up by the atoms' potentials in each slab's middle, and followed to the interface along any field there.", "check_against_measurements": {"summary": "The barriers were compared with published measurements on 249 pairs, whatever face was measured and with a pair's two barriers related by its measured gap, and were 0.45 eV off for electrons and 0.53 for holes (root mean square), with the largest misses on wide gaps. Their differences between two substrates under one metal beat predicting none, though for electrons only narrowly without the gaps of over 5 eV, but those between two metals on one substrate didn't: they were 0.44 eV off against 0.38, though 70% of those measured at 0.2 eV or more had the right sign. The works were compared with those of 62 pairs, mostly from liquid drops on ceramics or glass and then raised by 28% (the median by which the solid metals' calculated surface energies exceed their liquids' measured surface tensions), and were 0.76 J/m² too high on average, most of all on nitrides, SiC and diamond, and their differences were worse than predicting none (1.04 against 0.54 J/m²). The dipole is unchecked. Where two metals' barriers were calculated to differ by 0.65 eV or more, the measured difference was typically a third of that, so a ranking of metals is the calculation's, and may not hold in real contacts. The 25 electron barriers that were calculated at 0.6 eV or less, with 1.5 eV or more for holes, were 0.5 eV too low on average. About a fifth of the library was added after this comparison: most of its magnets, ordered alloys and semimetals, every crystal of over 24 atoms, and those with Pr, Nd or a noble gas. Eleven electron barriers with those metals, seven of them Cr's, were then 0.77 eV off, or 0.43 without Cr on BN, which was 2.2 eV too low. Three more were stopped unfinished.", "properties": {"electron barrier": {"bar": "missed, with an error in a change of substrate of 0.63 eV, against a bar of 0.40 and 1.31 for predicting no change", "least_change_taken_as_resolved": "0.65 eV"}, "hole barrier": {"bar": "missed, with an error in a change of substrate of 0.80 eV, against a bar of 0.40 and 1.71 for predicting no change", "least_change_taken_as_resolved": "0.8 eV"}}, "failed": {"a barrier's change between two metals on one substrate": "an error of 0.44 eV, against a bar of 0.40 and 0.38 for predicting no change", "work of separation": "an error in a change of 1.04 J/m², against a bar of 0.45 and 0.54 for predicting no change"}}, "known_limit": "Against measurements of liquid metals on crystals with a gap, this method's works of separation did worse than predicting no change. They are those of ideal, clean faces, and can be many times the measured ones, above all on diamond, SiC and nitrides. Our DFT code often warns that a k-mesh, which is shifted off Γ, lacks the crystal's symmetry. For 107 bulk crystals with that warning, the HSE06 gaps were within 0.1 eV of VASP's. Its effect on the slabs is untested.", "warnings": ["Nothing tests how far the two crystals would react in time, or whether this interface could be grown. Other faces, endings or oxygen contents can give very different values."], "substrate": {"formula": "NaI", "space_group": "Fm-3m", "lattice_lengths_A": [6.381, 6.381, 6.381], "face": "(100)", "cells_in_the_ending": 1, "outer_planes_before_relaxing": "NaI, NaI at 3.2 Å", "on_the_relaxed_bare_face": "each element's outermost atom lies at a depth of 0.0 Å for I and 0.2 Å for Na", "hse06_gap_eV": 4.47, "r2scan_rvv10_gap_without_spin_orbit_coupling_eV": 4.49, "spin_orbit_coupling_included": true, "bare_ionisation_energy_eV": 6.11, "bare_electron_affinity_eV": 1.64}, "film": {"formula": "Pd4Se", "space_group": "P-42_1c", "lattice_lengths_A": [5.255, 5.255, 5.677], "face": "(001)", "cells_in_the_ending": 1, "outer_planes_before_relaxing": "Pd₂, Pd₂ at 1.1 Å, Se at 2.0 Å, Pd₂ at 2.8 Å", "on_the_relaxed_bare_face": "each element's outermost atom lies at a depth of 0.0 Å for Pd and 1.8 Å for Se", "note": "The lattice lengths are the unstrained crystal's, and the bare levels the strained film's.", "bare_work_function_eV": 4.75}, "fit": "4 cells of Pd₄Se(001) on 5 of NaI(100), with [100] along [01-3], in 101.8 Å² and 160 atoms; the film is strained by −4.0% and −4.0% in the plane and +6.7% along its normal", "values": {"electron_barrier_eV": 1.96, "hole_barrier_eV": 2.5, "work_of_separation_J_per_m2": 0.9, "shortest_distance_across_A": 2.66, "interface_dipole_eV": 1.14}, "standard_errors": {}, "definitions": {"electron_barrier_eV": "The substrate's conduction edge less the Fermi level.", "hole_barrier_eV": "The Fermi level less the substrate's valence edge.", "work_of_separation_J_per_m2": "The energy to part the interface into two relaxed slabs, with the film still strained.", "shortest_distance_across_A": "The shortest distance between an atom of the substrate and one of the film.", "interface_dipole_eV": "How far joining raises the film's levels against the substrate's, from where a common vacuum level puts them."}, "search": ["the learned potential PET-MAD, with D3's dispersion, relaxed 48 placings of 3 pairs of endings, and has a work of separation of 0.98 J/m² for this one", "NaI ends, before relaxing and in one cell of its face, in NaI, NaI at 3.2 Å", "Pd₄Se ends, before relaxing and in one cell of its face, in Pd₂, Pd₂ at 1.1 Å, Se at 2.0 Å, Pd₂ at 2.8 Å"], "other_endings": ["in the same DFT with Pd₄Se ending in Pd₂, Se at 0.9 Å, Pd₂ at 1.8 Å, Pd₂ at 2.8 Å, which ranks 0.28 J/m² behind: electron barrier 2.12 eV, hole barrier 2.35 eV, dipole +1.26 eV and work of separation 0.50 J/m², with a bare work function of 5.02 eV for Pd₄Se and Pd–I nearest across (its joined cell's furthest atom, of Na, moved 1.05 Å; less sure, for a rearranged bare slab)", "in the same DFT with Pd₄Se ending in Se, Pd₂ at 0.9 Å, Pd₂ at 2.0 Å, Se at 2.8 Å, which ranks 0.58 J/m² behind: electron barrier 2.84 eV, hole barrier 1.63 eV, dipole +0.64 eV and work of separation 0.32 J/m², with a bare work function of 5.12 eV for Pd₄Se and Pd–I nearest across (its joined cell's furthest atom, of Se, moved 0.75 Å)"], "bonding": "shortest distance across 2.66 Å (Pd–I, the film's atom first); contacts within 1.17 times their covalent radii and 0.7 Å of both atoms' shortest: Pd–I 7.9 per nm² at 2.66–3.10 Å, Pd–Na 13.8 per nm² at 2.85–3.38 Å", "structure": {"cell_A": [[4.512, 9.024, 0.0], [-9.024, 4.512, 0.0], [0.0, 0.0, 46.08]], "symbols": "Na I Na I Na I Na I Na I Na I Na I Na I Na I Na I Na I Na I Na I Na I Na I Na I Na I Na I Na I Na I Na I Na I Na I Na I Na I Na I Na I Na I Na I Na I Se Pd Pd Pd Pd Se Pd Pd Pd Pd Se Pd Pd Pd Pd Se Pd Pd Pd Pd Se Pd Pd Pd Pd Se Pd Pd Pd Pd Se Pd Pd Pd Pd Se Pd Pd Pd Pd Se Pd Pd Pd Pd Se Pd Pd Pd Pd Se Pd Pd Pd Pd Se Pd Pd Pd Pd Se Pd Pd Pd Pd Se Pd Pd Pd Pd Se Pd Pd Pd Pd Se Pd Pd Pd Pd Se Pd Pd Pd Pd Se Pd Pd Pd Pd Se Pd Pd Pd Pd Se Pd Pd Pd Pd", "substrate_atoms": 60, "positions_from_the_learned_potential_A": [[-2.25, 6.77, 7.04], [-4.51, 4.51, 6.87], [-4.5, 4.52, 10.08], [-2.25, 6.77, 10.15], [-2.26, 6.77, 13.3], [-4.51, 4.51, 13.3], [-4.51, 4.51, 16.5], [-2.26, 6.77, 16.5], [-2.31, 6.76, 19.56], [-4.51, 4.5, 19.74], [-4.5, 4.51, 23.09], [-2.49, 6.89, 22.75], [-2.25, 11.28, 7.04], [-4.51, 9.02, 6.87], [-4.5, 9.03, 10.08], [-2.25, 11.28, 10.15], [-2.26, 11.28, 13.3], [-4.51, 9.02, 13.3], [-4.51, 9.02, 16.5], [-2.26, 11.28, 16.5], [-2.2, 11.27, 19.57], [-4.51, 9.09, 19.74], [-4.54, 9.25, 22.97], [-2.01, 11.12, 22.76], [-6.76, 6.77, 7.04], [-9.02, 4.51, 6.87], [-9.01, 4.52, 10.08], [-6.77, 6.77, 10.15], [-6.77, 6.77, 13.3], [0.0, 0.0, 13.3], [0.0, 0.0, 16.5], [-6.77, 6.77, 16.5], [-6.76, 6.79, 19.55], [-4.49, 13.48, 19.75], [-8.78, 4.69, 22.88], [-6.73, 6.89, 22.64], [2.26, 6.77, 7.04], [0.01, 4.51, 6.87], [0.01, 4.52, 10.08], [2.26, 6.77, 10.15], [2.26, 6.77, 13.3], [0.0, 4.51, 13.3], [0.0, 4.51, 16.5], [2.26, 6.77, 16.5], [2.25, 6.76, 19.59], [-0.02, 4.55, 19.76], [-0.24, 4.29, 22.91], [2.29, 6.78, 23.26], [-2.25, 2.26, 7.04], [0.01, 9.02, 6.87], [0.01, 9.03, 10.08], [-2.25, 2.26, 10.15], [-2.26, 2.26, 13.3], [0.0, 9.02, 13.3], [0.0, 9.02, 16.5], [-2.26, 2.26, 16.5], [-2.26, 2.22, 19.55], [0.0, 8.94, 19.74], [0.03, 8.75, 22.95], [-2.31, 2.1, 22.66], [-1.1, 5.62, 39.21], [-0.86, 3.43, 38.21], [-1.31, 7.8, 38.2], [-2.58, 5.6, 37.22], [0.4, 5.64, 37.22], [-4.48, 4.49, 36.2], [-1.09, 7.07, 35.27], [-1.09, 4.17, 35.28], [1.12, 5.86, 34.13], [-3.3, 5.37, 34.14], [-1.09, 5.61, 33.2], [-0.85, 3.4, 32.26], [-1.34, 7.82, 32.26], [-2.56, 5.62, 31.11], [0.38, 5.61, 31.11], [-4.48, 4.49, 30.17], [-1.09, 7.08, 29.25], [-1.08, 4.16, 29.22], [1.11, 5.85, 28.15], [-3.28, 5.38, 28.06], [-1.04, 5.59, 27.09], [-0.72, 3.44, 26.08], [-1.33, 7.86, 26.28], [-2.38, 5.55, 25.07], [0.63, 5.74, 25.25], [1.16, 10.13, 39.21], [1.39, 7.95, 38.21], [-3.56, 3.29, 38.2], [-0.33, 10.12, 37.22], [-1.85, 1.12, 37.22], [-2.22, 9.0, 36.2], [-3.35, 2.56, 35.27], [1.17, 8.68, 35.28], [-1.14, 1.35, 34.13], [-1.04, 9.88, 34.14], [1.16, 10.13, 33.2], [1.41, 7.92, 32.26], [-3.59, 3.31, 32.26], [-0.31, 10.13, 31.11], [-1.88, 1.1, 31.11], [-2.22, 9.0, 30.2], [-3.34, 2.58, 29.25], [1.18, 8.68, 29.27], [-1.15, 1.4, 28.01], [-1.04, 9.86, 28.15], [1.12, 10.26, 27.13], [1.38, 8.02, 26.39], [-3.62, 3.43, 26.15], [-0.52, 10.27, 25.34], [-1.94, 1.24, 25.18], [-5.61, 7.87, 39.21], [-5.37, 5.69, 38.21], [-5.82, 10.06, 38.2], [-7.09, 7.86, 37.22], [-4.11, 7.89, 37.22], [0.04, 2.23, 36.2], [-5.61, 9.33, 35.27], [-5.6, 6.42, 35.28], [-3.4, 8.12, 34.13], [1.21, 3.11, 34.14], [-5.6, 7.87, 33.2], [-5.36, 5.66, 32.26], [-5.85, 10.08, 32.26], [-7.08, 7.87, 31.11], [-4.13, 7.87, 31.11], [0.03, 2.24, 30.15], [-5.62, 9.33, 29.27], [-5.6, 6.4, 29.25], [-3.39, 8.14, 28.15], [1.21, 3.07, 28.03], [-5.57, 7.79, 27.15], [-5.36, 5.58, 26.18], [-5.82, 10.02, 26.38], [-6.99, 7.78, 25.16], [-3.93, 7.76, 25.35], [-3.35, 12.39, 39.21], [-3.12, 10.2, 38.21], [-8.07, 5.55, 38.2], [-4.84, 12.37, 37.22], [-6.36, 3.38, 37.22], [2.29, 6.75, 36.2], [-7.86, 4.82, 35.27], [-3.34, 10.93, 35.28], [-5.65, 3.61, 34.13], [3.47, 7.63, 34.14], [-3.35, 12.38, 33.2], [-3.1, 10.17, 32.26], [-8.11, 5.57, 32.26], [-4.82, 12.39, 31.11], [-6.39, 3.36, 31.11], [2.29, 6.75, 30.2], [-7.88, 4.83, 29.22], [-3.34, 10.92, 29.25], [-5.67, 3.6, 28.07], [3.48, 7.64, 28.16], [-3.4, 12.45, 27.09], [-3.11, 10.18, 26.3], [-8.23, 5.58, 26.07], [-5.08, 12.3, 25.26], [-6.58, 3.46, 25.07]], "relaxed_positions_A": [[-2.25, 6.77, 7.04], [-4.51, 4.51, 6.87], [-4.5, 4.52, 10.08], [-2.25, 6.77, 10.15], [-2.26, 6.77, 13.3], [-4.51, 4.51, 13.3], [-4.51, 4.51, 16.5], [-2.26, 6.77, 16.5], [-2.31, 6.76, 19.62], [-4.51, 4.51, 19.69], [-4.5, 4.5, 23.19], [-2.49, 6.9, 22.78], [-2.25, 11.28, 7.04], [-4.51, 9.02, 6.87], [-4.5, 9.03, 10.08], [-2.25, 11.28, 10.15], [-2.26, 11.28, 13.3], [-4.51, 9.02, 13.3], [-4.51, 9.02, 16.5], [-2.26, 11.28, 16.5], [-2.19, 11.28, 19.62], [-4.5, 9.09, 19.7], [-4.54, 9.26, 23.01], [-2.0, 11.12, 22.78], [-6.76, 6.77, 7.04], [-9.02, 4.51, 6.87], [-9.01, 4.52, 10.08], [-6.77, 6.77, 10.15], [-6.77, 6.77, 13.3], [0.0, 0.0, 13.3], [0.0, 0.0, 16.5], [-6.77, 6.77, 16.5], [-6.76, 6.79, 19.58], [-4.49, 13.49, 19.71], [-8.77, 4.68, 22.92], [-6.72, 6.88, 22.65], [2.26, 6.77, 7.04], [0.01, 4.51, 6.87], [0.01, 4.52, 10.08], [2.26, 6.77, 10.15], [2.26, 6.77, 13.3], [0.0, 4.51, 13.3], [0.0, 4.51, 16.5], [2.26, 6.77, 16.5], [2.26, 6.76, 19.72], [-0.01, 4.55, 19.72], [-0.23, 4.3, 22.94], [2.28, 6.76, 23.3], [-2.25, 2.26, 7.04], [0.01, 9.02, 6.87], [0.01, 9.03, 10.08], [-2.25, 2.26, 10.15], [-2.26, 2.26, 13.3], [0.0, 9.02, 13.3], [0.0, 9.02, 16.5], [-2.26, 2.26, 16.5], [-2.26, 2.22, 19.58], [0.0, 8.95, 19.7], [0.05, 8.75, 23.01], [-2.29, 2.12, 22.65], [-1.1, 5.63, 39.27], [-0.86, 3.44, 38.27], [-1.31, 7.81, 38.26], [-2.58, 5.61, 37.28], [0.4, 5.64, 37.28], [-4.48, 4.5, 36.25], [-1.09, 7.08, 35.33], [-1.09, 4.18, 35.33], [1.11, 5.87, 34.19], [-3.3, 5.38, 34.19], [-1.09, 5.62, 33.26], [-0.85, 3.41, 32.32], [-1.34, 7.83, 32.32], [-2.57, 5.63, 31.17], [0.38, 5.62, 31.17], [-4.48, 4.5, 30.2], [-1.09, 7.08, 29.31], [-1.09, 4.18, 29.28], [1.12, 5.87, 28.19], [-3.3, 5.38, 28.1], [-1.03, 5.56, 27.13], [-0.75, 3.4, 26.13], [-1.35, 7.86, 26.36], [-2.34, 5.58, 25.08], [0.63, 5.71, 25.27], [1.16, 10.14, 39.27], [1.39, 7.96, 38.27], [-3.56, 3.3, 38.26], [-0.33, 10.13, 37.28], [-1.85, 1.13, 37.28], [-2.22, 9.01, 36.25], [-3.35, 2.57, 35.33], [1.17, 8.69, 35.33], [-1.14, 1.36, 34.19], [-1.05, 9.89, 34.19], [1.16, 10.14, 33.26], [1.41, 7.93, 32.32], [-3.6, 3.32, 32.32], [-0.31, 10.14, 31.17], [-1.88, 1.11, 31.17], [-2.22, 9.01, 30.23], [-3.35, 2.58, 29.31], [1.17, 8.69, 29.32], [-1.13, 1.38, 28.09], [-1.04, 9.89, 28.19], [1.14, 10.26, 27.16], [1.39, 8.01, 26.42], [-3.6, 3.45, 26.19], [-0.52, 10.27, 25.36], [-1.98, 1.21, 25.15], [-5.61, 7.88, 39.27], [-5.38, 5.7, 38.27], [-5.82, 10.07, 38.26], [-7.1, 7.87, 37.28], [-4.11, 7.9, 37.28], [0.03, 2.24, 36.25], [-5.61, 9.34, 35.33], [-5.6, 6.43, 35.33], [-3.4, 8.13, 34.19], [1.21, 3.12, 34.19], [-5.61, 7.88, 33.26], [-5.36, 5.67, 32.32], [-5.85, 10.09, 32.32], [-7.08, 7.88, 31.17], [-4.14, 7.88, 31.17], [0.03, 2.24, 30.2], [-5.62, 9.32, 29.32], [-5.61, 6.42, 29.3], [-3.4, 8.13, 28.19], [1.2, 3.1, 28.09], [-5.58, 7.76, 27.16], [-5.36, 5.55, 26.19], [-5.83, 10.01, 26.41], [-6.98, 7.79, 25.15], [-3.93, 7.76, 25.36], [-3.36, 12.4, 39.27], [-3.12, 10.21, 38.27], [-8.08, 5.56, 38.26], [-4.84, 12.38, 37.28], [-6.37, 3.39, 37.28], [2.29, 6.75, 36.25], [-7.86, 4.82, 35.33], [-3.35, 10.94, 35.33], [-5.65, 3.62, 34.19], [3.47, 7.63, 34.19], [-3.35, 12.39, 33.26], [-3.11, 10.18, 32.32], [-8.11, 5.58, 32.32], [-4.82, 12.4, 31.17], [-6.39, 3.36, 31.17], [2.29, 6.75, 30.24], [-7.87, 4.82, 29.29], [-3.35, 10.94, 29.31], [-5.66, 3.61, 28.1], [3.46, 7.63, 28.19], [-3.41, 12.46, 27.13], [-3.1, 10.17, 26.36], [-8.21, 5.6, 26.12], [-5.08, 12.32, 25.28], [-6.62, 3.42, 25.08]], "largest_force_eV_per_A": 0.015}, "run_times": ["structure search with the learned potential PET-MAD and D3 (160 atoms): 337 s on 16 vCPUs (AMD EPYC).", "r²SCAN+rVV10 potentials and edges of a bulk crystal in our DFT code (2 atoms): 7 s on 16 vCPUs (Intel Xeon).", "HSE06 band edges of a bulk crystal in our DFT code (2 atoms): 5 s on 16 vCPUs (AMD EPYC).", "r²SCAN+rVV10 relaxation of a slab in our DFT code, 7 runs (60 to 160 atoms): 41 to 1,029 s each on 16 vCPUs (AMD EPYC, Intel Xeon).", "r²SCAN+rVV10 single point of a slab in our DFT code, 3 runs (160 atoms): 346 to 522 s each on 60 vCPUs (AMD EPYC, Intel Xeon).", "r²SCAN+rVV10 single point of a slab in our DFT code, 4 runs (60 to 100 atoms): 150 to 275 s each on 16 vCPUs (AMD EPYC, Intel Xeon)."]}